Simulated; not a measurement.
{"series": "Thermal ALD on Ru(10-11) from Ru(CH2CHCHCH2)(PhEt)", "what_changes": "the co-reactant", "about": "These values are gathered from the members' own records, and the series may have further members that aren't given here. A pair of members is compared in the methods that have both. The methods disagree on it if two put it in opposite orders, each by more than any stated margin, and it's otherwise too close to tell if one is within that margin. Signs are counted likewise. A percentage is null where the mean size is within the margin. Agreement between methods doesn't show that they're right.", "quantities": [{"quantity": "the lowest temperature at which the film grows, limited or not, in K", "methods_and_checks": ["Our own mean-field simulations of thermal ALD on one face of the film, every 25 °C from 50 to 650 °C, with rate constants from plane-wave DFT: rev-vdW-DF2's structures and vibrations, and each functional's single points. Doses are 10 Pa of the precursor for 2 s and 100 Pa of each co-reactant for 10 s. optB88-vdW is close kin to rev-vdW-DF2, and RPBE has no dispersion, which can give a molecule a false barrier to landing. The model has only the film's own surface and buries free carbon only where a quantity says so, so it can miss the decomposition that ends a real window. It assumes that by-products never return, so that an uphill cycle can run, that a dose of Si or B limits itself, and that just one layer of a compound film can react in a cycle, and mixes freely. It also assumes that H and a co-reactant's own species don't crowd the precursor's, though in DFT's layers they do. Many windows rest on that, so a note gives rev-vdW-DF2's value with shared crowding where it differs. Each cycle has its own list of steps, whose choice can change a carbon-bearing precursor's growth hundreds of times, and decide whether there is any. A full layer can jam, since a step's products need their whole size in it, which can give a false lack of growth. Growth can be very sensitive to those sizes: making one residue 7% smaller cut one cycle's a hundredfold, and giving fragments that differ only in H their own sizes, in place of one, moved some onsets by over 200 K, in several functionals alike. Growth counts as the film's where it's near its composition, the precursor doesn't go on depositing with its residues, and no one foreign solid stays favoured, with over one atom a nm² of its foreign elements on the face, through all the doses (in unlimited growth, the precursor's) of the last cycle, or of most of the last ones where they swing. One usually is after some dose, so a real film may be impure. Growth doesn't count as self-limited where a longer dose of the precursor, or of a co-reactant with Al or Zn, was found to raise the deposit steeply, to several layers. All four functionals put every checked deposition from a halide, a carbonyl or RuO4 too far uphill, by about half of its enthalpy's mean size, so a lack of growth, or etching, may be false even where they agree. This model missed our pass mark against published processes (70% of each outcome right, and temperatures within 50 K, better than guessing their median and 75% in order). So did an earlier version, whose cases guided its changes. It ran at its own doses, on flat faces, and is fitted to no case, but wasn't built blind to any. Growth counted, self-limited or not, at any temperature that the paper tried, unless one foreign solid stayed favoured. The figures are rev-vdW-DF2's. Its new cases are too few for a pass. Of 6 processes that grew the metal, it grew it in 3, but all of those are just old cases with one more dose. In 6 that grew an oxide or a nitride, it grew no metal, but nothing else either. For 7 precursors, its temperatures of decomposition were a mean 219 K from the published ones (42% of the absolute temperature; +162 K with its sign), or 120 K (23%; +40 K) if their carbon can become graphite, against 85 K for guessing their median. Many of the published ones are only upper bounds, and one is disputed. On the old cases, which are no test of the changes, it grew the metal in 19 of the 24 that did (RPBE in 4, and rev-vdW-DF2 in 2 if every adsorbate crowds every other), and wrongly in 3 of the 11 that didn't. It was off by 78 K (16%; +58 K) in 18 lowest reported temperatures of growth, against 47 K for guessing, and by 267 K (50%; +255 K) in 8 of decomposition, or 126 K (24%; +37 K) with graphite, against 86 K. Temperatures outside 50 to 650 °C count as those ends, and without graphite 9 of the 15 precursors didn't decompose below 650 °C. Most of the processes that grew the metal burn the ligands of Ru, Rh or Ir, and none confirms the model's growth from a chloride, or of a silicide or an aluminide. The model also missed our pass mark on published processes for Co, Cu, Ni, Pt, W and four nitrides, with no silicide or aluminide among them. They were listed beforehand, but the model was then changed after runs on closely related cycles, and a few weren't calculated. In rev-vdW-DF2 it grew the metal in 13 of 15 that did (7 if every adsorbate crowds every other, and 4 in RPBE), though two of those were only a Cu precursor's own decomposition. The count stayed at 13 until more of nitrogen's steps were added, which made it 14, but that came after these results had been seen, so the gain is no test. It grew the metal in just 2 of 12 more that had been set aside as poorer tests. It grew a conducting nitride in 2 of 10 that did, and only from 450 °C. Of 28 that gave an oxide, another nitride or nothing, it wrongly grew the conductor in 11 (4 with that crowding), and nothing in 14. With O₂ or O₃ as the only co-reactant, all 12 processes of Co, Cu, Ni and W really gave oxides, but it gave the metal in 7. It was off by a mean 122 K (23% of the absolute temperature; +89 K with its sign) in 11 lowest reported temperatures of growth, most of all on the nitrides, against 79 K for guessing their median. In 11 temperatures of decomposition, many only bounds and none on Cu or Ni, it was off by 264 K (51%; +264 K), or 135 K (26%; +84 K) with graphite, against 66 K. Those figures count as 650 °C the 2 that didn't grow below that, and the 7 that didn't decompose (1 with graphite)."], "members": [{"member": "CH3OH", "note": "None up to 923 K in rev-vdW-DF2, r²SCAN+rVV10, optB88-vdW and RPBE. As the precursor lands, a ligand already lets go of much of its hold on the metal, so its binding includes that, and its first barriers aren't those of the whole molecule. Whether a search finds such a form is partly chance, and can make similar precursors' binding differ by over 2 eV. The precursor's carbon has no sink in the model's main runs, so any that stays shuts the face, and limits the growth by assumption. A lack of deposition by the precursor alone, or a window's upper end, is therefore no sign that it's stable. In the other limit, if its carbon can also become graphite with no barrier, which may be too easy, the precursor alone first goes on depositing at 400 °C in rev-vdW-DF2. Only bare C atoms and chains become graphite, so any other fragments can jam the face, and delay that by over 100 K. "}, {"member": "H2", "note": "None up to 923 K in rev-vdW-DF2, r²SCAN+rVV10, optB88-vdW and RPBE. The cycles already deposit from 848 K in rev-vdW-DF2 (solid C), 798 K in r²SCAN+rVV10 (solid C) and 798 K in optB88-vdW (solid C), and only the favouring of that solid keeps this from counting. How much of it would form wasn't calculated. As the precursor lands, a ligand already lets go of much of its hold on the metal, so its binding includes that, and its first barriers aren't those of the whole molecule. Whether a search finds such a form is partly chance, and can make similar precursors' binding differ by over 2 eV. The precursor's carbon has no sink in the model's main runs, so any that stays shuts the face, and limits the growth by assumption. A lack of deposition by the precursor alone, or a window's upper end, is therefore no sign that it's stable. In the other limit, if its carbon can also become graphite with no barrier, which may be too easy, the precursor alone first goes on depositing at 400 °C in rev-vdW-DF2. Only bare C atoms and chains become graphite, so any other fragments can jam the face, and delay that by over 100 K."}, {"member": "H2O", "note": "With shared crowding, none. The cycles already deposit from 523 K in optB88-vdW (solid RuO2), and only the favouring of that solid keeps this from counting. How much of it would form wasn't calculated. The model keeps such atoms on top, for another dose to remove, so a real film may be less pure, or that solid. As the precursor lands, a ligand already lets go of much of its hold on the metal, so its binding includes that, and its first barriers aren't those of the whole molecule. Whether a search finds such a form is partly chance, and can make similar precursors' binding differ by over 2 eV. The precursor's carbon has no sink in the model's main runs, so any that stays shuts the face, and limits the growth by assumption. A lack of deposition by the precursor alone, or a window's upper end, is therefore no sign that it's stable. In the other limit, if its carbon can also become graphite with no barrier, which may be too easy, the precursor alone first goes on depositing at 400 °C in rev-vdW-DF2. Only bare C atoms and chains become graphite, so any other fragments can jam the face, and delay that by over 100 K. ", "r²SCAN+rVV10": 598.0, "RPBE": 573.0}, {"member": "HCOOH", "note": "With shared crowding, 798 K. At 375 °C rev-vdW-DF2 favours solid C after Ru(CH2CHCHCH2)(PhEt), by 0.70 eV an atom. The model keeps such atoms on top, for another dose to remove, so a real film may be less pure, or that solid. As the precursor lands, a ligand already lets go of much of its hold on the metal, so its binding includes that, and its first barriers aren't those of the whole molecule. Whether a search finds such a form is partly chance, and can make similar precursors' binding differ by over 2 eV. The precursor's carbon has no sink in the model's main runs, so any that stays shuts the face, and limits the growth by assumption. A lack of deposition by the precursor alone, or a window's upper end, is therefore no sign that it's stable. In the other limit, if its carbon can also become graphite with no barrier, which may be too easy, the precursor alone first goes on depositing at 400 °C in rev-vdW-DF2. Only bare C atoms and chains become graphite, so any other fragments can jam the face, and delay that by over 100 K. ", "rev-vdW-DF2": 598.0, "r²SCAN+rVV10": 698.0, "RPBE": 573.0}, {"member": "N2H4", "note": "With shared crowding, 798 K. The cycles already deposit from 673 K in optB88-vdW (solid C), and only the favouring of that solid keeps this from counting. How much of it would form wasn't calculated. At 400 °C rev-vdW-DF2 favours solid C after Ru(CH2CHCHCH2)(PhEt), by 0.92 eV an atom. The model keeps such atoms on top, for another dose to remove, so a real film may be less pure, or that solid. As the precursor lands, a ligand already lets go of much of its hold on the metal, so its binding includes that, and its first barriers aren't those of the whole molecule. Whether a search finds such a form is partly chance, and can make similar precursors' binding differ by over 2 eV. The precursor's carbon has no sink in the model's main runs, so any that stays shuts the face, and limits the growth by assumption. A lack of deposition by the precursor alone, or a window's upper end, is therefore no sign that it's stable. In the other limit, if its carbon can also become graphite with no barrier, which may be too easy, the precursor alone first goes on depositing at 400 °C in rev-vdW-DF2. Only bare C atoms and chains become graphite, so any other fragments can jam the face, and delay that by over 100 K. At 375 °C in rev-vdW-DF2; 375 to 400 °C in optB88-vdW; 275 °C in RPBE the cycles don't settle, but swing, and their mean is given. Such swings need the model's uniform layer, and may not be real.", "rev-vdW-DF2": 648.0, "r²SCAN+rVV10": 698.0, "optB88-vdW": 698.0, "RPBE": 573.0}, {"member": "NH3", "note": "With shared crowding, 848 K. The cycles already deposit from 673 K in rev-vdW-DF2 (solid C), 723 K in r²SCAN+rVV10 (solid C) and 698 K in optB88-vdW (solid C), and only the favouring of that solid keeps this from counting. How much of it would form wasn't calculated. As the precursor lands, a ligand already lets go of much of its hold on the metal, so its binding includes that, and its first barriers aren't those of the whole molecule. Whether a search finds such a form is partly chance, and can make similar precursors' binding differ by over 2 eV. The precursor's carbon has no sink in the model's main runs, so any that stays shuts the face, and limits the growth by assumption. A lack of deposition by the precursor alone, or a window's upper end, is therefore no sign that it's stable. In the other limit, if its carbon can also become graphite with no barrier, which may be too easy, the precursor alone first goes on depositing at 400 °C in rev-vdW-DF2. Only bare C atoms and chains become graphite, so any other fragments can jam the face, and delay that by over 100 K. At 375 to 400 °C in rev-vdW-DF2; 400 °C in optB88-vdW the cycles don't settle, but swing, and their mean is given. Such swings need the model's uniform layer, and may not be real.", "rev-vdW-DF2": 723.0, "r²SCAN+rVV10": 773.0, "optB88-vdW": 748.0, "RPBE": 623.0}, {"member": "O2", "note": "With shared crowding, none. At 300 °C rev-vdW-DF2 favours solid C after Ru(CH2CHCHCH2)(PhEt), by 0.68 eV an atom; and RuO2 after O2, by 0.68 eV an atom. The model keeps such atoms on top, for another dose to remove, so a real film may be less pure, or that solid. As the precursor lands, a ligand already lets go of much of its hold on the metal, so its binding includes that, and its first barriers aren't those of the whole molecule. Whether a search finds such a form is partly chance, and can make similar precursors' binding differ by over 2 eV. The precursor's carbon has no sink in the model's main runs, so any that stays shuts the face, and limits the growth by assumption. A lack of deposition by the precursor alone, or a window's upper end, is therefore no sign that it's stable. In the other limit, if its carbon can also become graphite with no barrier, which may be too easy, the precursor alone first goes on depositing at 400 °C in rev-vdW-DF2. Only bare C atoms and chains become graphite, so any other fragments can jam the face, and delay that by over 100 K. RuO3 leaves as fast as its vapour pressure in the model allows at 625 to 650 °C in r²SCAN+rVV10. That rate is an upper bound, and the pressure can be several powers of ten off, so any etching, onset or end of growth there is unsure. Near or below the simulated amounts of O*, DFT's layers rebuild the face or react, so their saturation is unsure, and a real face may go on reacting."}, {"member": "O2 and then H2", "note": "Perhaps lower in r²SCAN+rVV10 and optB88-vdW. With shared crowding, 523 K. At 275 °C rev-vdW-DF2 favours solid C after Ru(CH2CHCHCH2)(PhEt), by 0.58 eV an atom; and RuO2 after O2, by 0.70 eV an atom. The model keeps such atoms on top, for another dose to remove, so a real film may be less pure, or that solid. As the precursor lands, a ligand already lets go of much of its hold on the metal, so its binding includes that, and its first barriers aren't those of the whole molecule. Whether a search finds such a form is partly chance, and can make similar precursors' binding differ by over 2 eV. The precursor's carbon has no sink in the model's main runs, so any that stays shuts the face, and limits the growth by assumption. A lack of deposition by the precursor alone, or a window's upper end, is therefore no sign that it's stable. In the other limit, if its carbon can also become graphite with no barrier, which may be too easy, the precursor alone first goes on depositing at 400 °C in rev-vdW-DF2. Only bare C atoms and chains become graphite, so any other fragments can jam the face, and delay that by over 100 K. RuO3 leaves as fast as its vapour pressure in the model allows at 625 to 650 °C in r²SCAN+rVV10. That rate is an upper bound, and the pressure can be several powers of ten off, so any etching, onset or end of growth there is unsure. At 50 to 75 °C in rev-vdW-DF2; 75 and 125 to 175 °C in RPBE the cycles don't settle, but swing, and their mean is given. Such swings need the model's uniform layer, and may not be real. Near or below the simulated amounts of O*, DFT's layers rebuild the face or react, so their saturation is unsure, and a real face may go on reacting.", "rev-vdW-DF2": 398.0, "r²SCAN+rVV10": 323.0, "optB88-vdW": 323.0, "RPBE": 348.0}, {"member": "O3", "note": "With shared crowding, none. At 300 °C rev-vdW-DF2 favours solid C after Ru(CH2CHCHCH2)(PhEt), by 0.68 eV an atom; and RuO2 after O3, by 0.71 eV an atom. The model keeps such atoms on top, for another dose to remove, so a real film may be less pure, or that solid. As the precursor lands, a ligand already lets go of much of its hold on the metal, so its binding includes that, and its first barriers aren't those of the whole molecule. Whether a search finds such a form is partly chance, and can make similar precursors' binding differ by over 2 eV. The precursor's carbon has no sink in the model's main runs, so any that stays shuts the face, and limits the growth by assumption. A lack of deposition by the precursor alone, or a window's upper end, is therefore no sign that it's stable. In the other limit, if its carbon can also become graphite with no barrier, which may be too easy, the precursor alone first goes on depositing at 400 °C in rev-vdW-DF2. Only bare C atoms and chains become graphite, so any other fragments can jam the face, and delay that by over 100 K. RuO3 leaves as fast as its vapour pressure in the model allows at 650 °C in r²SCAN+rVV10. That rate is an upper bound, and the pressure can be several powers of ten off, so any etching, onset or end of growth there is unsure. Near or below the simulated amounts of O*, DFT's layers rebuild the face or react, so their saturation is unsure, and a real face may go on reacting."}, {"member": "O3 and then H2", "note": "Perhaps lower in r²SCAN+rVV10 and optB88-vdW. With shared crowding, 523 K. At 275 °C rev-vdW-DF2 favours solid C after Ru(CH2CHCHCH2)(PhEt), by 0.58 eV an atom; and RuO2 after O3, by 0.73 eV an atom. The model keeps such atoms on top, for another dose to remove, so a real film may be less pure, or that solid. As the precursor lands, a ligand already lets go of much of its hold on the metal, so its binding includes that, and its first barriers aren't those of the whole molecule. Whether a search finds such a form is partly chance, and can make similar precursors' binding differ by over 2 eV. The precursor's carbon has no sink in the model's main runs, so any that stays shuts the face, and limits the growth by assumption. A lack of deposition by the precursor alone, or a window's upper end, is therefore no sign that it's stable. In the other limit, if its carbon can also become graphite with no barrier, which may be too easy, the precursor alone first goes on depositing at 400 °C in rev-vdW-DF2. Only bare C atoms and chains become graphite, so any other fragments can jam the face, and delay that by over 100 K. RuO3 leaves as fast as its vapour pressure in the model allows at 650 °C in r²SCAN+rVV10. That rate is an upper bound, and the pressure can be several powers of ten off, so any etching, onset or end of growth there is unsure. At 50 to 75 °C in rev-vdW-DF2; 75 and 125 to 175 °C in RPBE the cycles don't settle, but swing, and their mean is given. Such swings need the model's uniform layer, and may not be real. Near or below the simulated amounts of O*, DFT's layers rebuild the face or react, so their saturation is unsure, and a real face may go on reacting.", "rev-vdW-DF2": 398.0, "r²SCAN+rVV10": 323.0, "optB88-vdW": 323.0, "RPBE": 348.0}]}, {"quantity": "the width of the film's window of self-limited growth up to 400 °C, in K (25 for each temperature in it)", "methods_and_checks": ["Our own mean-field simulations of thermal ALD on one face of the film, every 25 °C from 50 to 650 °C, with rate constants from plane-wave DFT: rev-vdW-DF2's structures and vibrations, and each functional's single points. Doses are 10 Pa of the precursor for 2 s and 100 Pa of each co-reactant for 10 s. optB88-vdW is close kin to rev-vdW-DF2, and RPBE has no dispersion, which can give a molecule a false barrier to landing. The model has only the film's own surface and buries free carbon only where a quantity says so, so it can miss the decomposition that ends a real window. It assumes that by-products never return, so that an uphill cycle can run, that a dose of Si or B limits itself, and that just one layer of a compound film can react in a cycle, and mixes freely. It also assumes that H and a co-reactant's own species don't crowd the precursor's, though in DFT's layers they do. Many windows rest on that, so a note gives rev-vdW-DF2's value with shared crowding where it differs. Each cycle has its own list of steps, whose choice can change a carbon-bearing precursor's growth hundreds of times, and decide whether there is any. A full layer can jam, since a step's products need their whole size in it, which can give a false lack of growth. Growth can be very sensitive to those sizes: making one residue 7% smaller cut one cycle's a hundredfold, and giving fragments that differ only in H their own sizes, in place of one, moved some onsets by over 200 K, in several functionals alike. Growth counts as the film's where it's near its composition, the precursor doesn't go on depositing with its residues, and no one foreign solid stays favoured, with over one atom a nm² of its foreign elements on the face, through all the doses (in unlimited growth, the precursor's) of the last cycle, or of most of the last ones where they swing. One usually is after some dose, so a real film may be impure. Growth doesn't count as self-limited where a longer dose of the precursor, or of a co-reactant with Al or Zn, was found to raise the deposit steeply, to several layers. All four functionals put every checked deposition from a halide, a carbonyl or RuO4 too far uphill, by about half of its enthalpy's mean size, so a lack of growth, or etching, may be false even where they agree. This model missed our pass mark against published processes (70% of each outcome right, and temperatures within 50 K, better than guessing their median and 75% in order). So did an earlier version, whose cases guided its changes. It ran at its own doses, on flat faces, and is fitted to no case, but wasn't built blind to any. Growth counted, self-limited or not, at any temperature that the paper tried, unless one foreign solid stayed favoured. The figures are rev-vdW-DF2's. Its new cases are too few for a pass. Of 6 processes that grew the metal, it grew it in 3, but all of those are just old cases with one more dose. In 6 that grew an oxide or a nitride, it grew no metal, but nothing else either. For 7 precursors, its temperatures of decomposition were a mean 219 K from the published ones (42% of the absolute temperature; +162 K with its sign), or 120 K (23%; +40 K) if their carbon can become graphite, against 85 K for guessing their median. Many of the published ones are only upper bounds, and one is disputed. On the old cases, which are no test of the changes, it grew the metal in 19 of the 24 that did (RPBE in 4, and rev-vdW-DF2 in 2 if every adsorbate crowds every other), and wrongly in 3 of the 11 that didn't. It was off by 78 K (16%; +58 K) in 18 lowest reported temperatures of growth, against 47 K for guessing, and by 267 K (50%; +255 K) in 8 of decomposition, or 126 K (24%; +37 K) with graphite, against 86 K. Temperatures outside 50 to 650 °C count as those ends, and without graphite 9 of the 15 precursors didn't decompose below 650 °C. Most of the processes that grew the metal burn the ligands of Ru, Rh or Ir, and none confirms the model's growth from a chloride, or of a silicide or an aluminide. The model also missed our pass mark on published processes for Co, Cu, Ni, Pt, W and four nitrides, with no silicide or aluminide among them. They were listed beforehand, but the model was then changed after runs on closely related cycles, and a few weren't calculated. In rev-vdW-DF2 it grew the metal in 13 of 15 that did (7 if every adsorbate crowds every other, and 4 in RPBE), though two of those were only a Cu precursor's own decomposition. The count stayed at 13 until more of nitrogen's steps were added, which made it 14, but that came after these results had been seen, so the gain is no test. It grew the metal in just 2 of 12 more that had been set aside as poorer tests. It grew a conducting nitride in 2 of 10 that did, and only from 450 °C. Of 28 that gave an oxide, another nitride or nothing, it wrongly grew the conductor in 11 (4 with that crowding), and nothing in 14. With O₂ or O₃ as the only co-reactant, all 12 processes of Co, Cu, Ni and W really gave oxides, but it gave the metal in 7. It was off by a mean 122 K (23% of the absolute temperature; +89 K with its sign) in 11 lowest reported temperatures of growth, most of all on the nitrides, against 79 K for guessing their median. In 11 temperatures of decomposition, many only bounds and none on Cu or Ni, it was off by 264 K (51%; +264 K), or 135 K (26%; +84 K) with graphite, against 66 K. Those figures count as 650 °C the 2 that didn't grow below that, and the 7 that didn't decompose (1 with graphite)."], "members": [{"member": "CH3OH", "note": "As the precursor lands, a ligand already lets go of much of its hold on the metal, so its binding includes that, and its first barriers aren't those of the whole molecule. Whether a search finds such a form is partly chance, and can make similar precursors' binding differ by over 2 eV. The precursor's carbon has no sink in the model's main runs, so any that stays shuts the face, and limits the growth by assumption. A lack of deposition by the precursor alone, or a window's upper end, is therefore no sign that it's stable. In the other limit, if its carbon can also become graphite with no barrier, which may be too easy, the precursor alone first goes on depositing at 400 °C in rev-vdW-DF2. Only bare C atoms and chains become graphite, so any other fragments can jam the face, and delay that by over 100 K. ", "rev-vdW-DF2": 0.0, "r²SCAN+rVV10": 0.0, "optB88-vdW": 0.0, "RPBE": 0.0}, {"member": "H2", "note": "As the precursor lands, a ligand already lets go of much of its hold on the metal, so its binding includes that, and its first barriers aren't those of the whole molecule. Whether a search finds such a form is partly chance, and can make similar precursors' binding differ by over 2 eV. The precursor's carbon has no sink in the model's main runs, so any that stays shuts the face, and limits the growth by assumption. A lack of deposition by the precursor alone, or a window's upper end, is therefore no sign that it's stable. In the other limit, if its carbon can also become graphite with no barrier, which may be too easy, the precursor alone first goes on depositing at 400 °C in rev-vdW-DF2. Only bare C atoms and chains become graphite, so any other fragments can jam the face, and delay that by over 100 K.", "rev-vdW-DF2": 0.0, "r²SCAN+rVV10": 0.0, "optB88-vdW": 0.0, "RPBE": 0.0}, {"member": "H2O", "note": "With shared crowding, 0 K. The precursor's own deposition leaves 125 K of rev-vdW-DF2's window if its carbon can also become graphite with no barrier. The model keeps such atoms on top, for another dose to remove, so a real film may be less pure, or that solid. As the precursor lands, a ligand already lets go of much of its hold on the metal, so its binding includes that, and its first barriers aren't those of the whole molecule. Whether a search finds such a form is partly chance, and can make similar precursors' binding differ by over 2 eV. The precursor's carbon has no sink in the model's main runs, so any that stays shuts the face, and limits the growth by assumption. A lack of deposition by the precursor alone, or a window's upper end, is therefore no sign that it's stable. In the other limit, if its carbon can also become graphite with no barrier, which may be too easy, the precursor alone first goes on depositing at 400 °C in rev-vdW-DF2. Only bare C atoms and chains become graphite, so any other fragments can jam the face, and delay that by over 100 K. ", "r²SCAN+rVV10": 100.0, "RPBE": 125.0}, {"member": "HCOOH", "note": "With shared crowding, 0 K. The precursor's own deposition leaves 75 K of rev-vdW-DF2's window if its carbon can also become graphite with no barrier. At 375 °C rev-vdW-DF2 favours solid C after Ru(CH2CHCHCH2)(PhEt), by 0.70 eV an atom. The model keeps such atoms on top, for another dose to remove, so a real film may be less pure, or that solid. As the precursor lands, a ligand already lets go of much of its hold on the metal, so its binding includes that, and its first barriers aren't those of the whole molecule. Whether a search finds such a form is partly chance, and can make similar precursors' binding differ by over 2 eV. The precursor's carbon has no sink in the model's main runs, so any that stays shuts the face, and limits the growth by assumption. A lack of deposition by the precursor alone, or a window's upper end, is therefore no sign that it's stable. In the other limit, if its carbon can also become graphite with no barrier, which may be too easy, the precursor alone first goes on depositing at 400 °C in rev-vdW-DF2. Only bare C atoms and chains become graphite, so any other fragments can jam the face, and delay that by over 100 K. ", "rev-vdW-DF2": 100.0, "r²SCAN+rVV10": 0.0, "RPBE": 125.0}, {"member": "N2H4", "note": "With shared crowding, 0 K. The precursor's own deposition leaves 25 K of rev-vdW-DF2's window if its carbon can also become graphite with no barrier. At 400 °C rev-vdW-DF2 favours solid C after Ru(CH2CHCHCH2)(PhEt), by 0.92 eV an atom. The model keeps such atoms on top, for another dose to remove, so a real film may be less pure, or that solid. As the precursor lands, a ligand already lets go of much of its hold on the metal, so its binding includes that, and its first barriers aren't those of the whole molecule. Whether a search finds such a form is partly chance, and can make similar precursors' binding differ by over 2 eV. The precursor's carbon has no sink in the model's main runs, so any that stays shuts the face, and limits the growth by assumption. A lack of deposition by the precursor alone, or a window's upper end, is therefore no sign that it's stable. In the other limit, if its carbon can also become graphite with no barrier, which may be too easy, the precursor alone first goes on depositing at 400 °C in rev-vdW-DF2. Only bare C atoms and chains become graphite, so any other fragments can jam the face, and delay that by over 100 K. At 375 °C in rev-vdW-DF2; 375 to 400 °C in optB88-vdW; 275 °C in RPBE the cycles don't settle, but swing, and their mean is given. Such swings need the model's uniform layer, and may not be real.", "rev-vdW-DF2": 50.0, "r²SCAN+rVV10": 0.0, "optB88-vdW": 0.0, "RPBE": 125.0}, {"member": "NH3", "note": "As the precursor lands, a ligand already lets go of much of its hold on the metal, so its binding includes that, and its first barriers aren't those of the whole molecule. Whether a search finds such a form is partly chance, and can make similar precursors' binding differ by over 2 eV. The precursor's carbon has no sink in the model's main runs, so any that stays shuts the face, and limits the growth by assumption. A lack of deposition by the precursor alone, or a window's upper end, is therefore no sign that it's stable. In the other limit, if its carbon can also become graphite with no barrier, which may be too easy, the precursor alone first goes on depositing at 400 °C in rev-vdW-DF2. Only bare C atoms and chains become graphite, so any other fragments can jam the face, and delay that by over 100 K. At 375 to 400 °C in rev-vdW-DF2; 400 °C in optB88-vdW the cycles don't settle, but swing, and their mean is given. Such swings need the model's uniform layer, and may not be real.", "rev-vdW-DF2": 0.0, "r²SCAN+rVV10": 0.0, "optB88-vdW": 0.0, "RPBE": 75.0}, {"member": "O2", "note": "With shared crowding, 0 K. The precursor's own deposition leaves 200 K of rev-vdW-DF2's window if its carbon can also become graphite with no barrier. At 300 °C rev-vdW-DF2 favours solid C after Ru(CH2CHCHCH2)(PhEt), by 0.68 eV an atom; and RuO2 after O2, by 0.68 eV an atom. The model keeps such atoms on top, for another dose to remove, so a real film may be less pure, or that solid. As the precursor lands, a ligand already lets go of much of its hold on the metal, so its binding includes that, and its first barriers aren't those of the whole molecule. Whether a search finds such a form is partly chance, and can make similar precursors' binding differ by over 2 eV. The precursor's carbon has no sink in the model's main runs, so any that stays shuts the face, and limits the growth by assumption. A lack of deposition by the precursor alone, or a window's upper end, is therefore no sign that it's stable. In the other limit, if its carbon can also become graphite with no barrier, which may be too easy, the precursor alone first goes on depositing at 400 °C in rev-vdW-DF2. Only bare C atoms and chains become graphite, so any other fragments can jam the face, and delay that by over 100 K. RuO3 leaves as fast as its vapour pressure in the model allows at 625 to 650 °C in r²SCAN+rVV10. That rate is an upper bound, and the pressure can be several powers of ten off, so any etching, onset or end of growth there is unsure. Near or below the simulated amounts of O*, DFT's layers rebuild the face or react, so their saturation is unsure, and a real face may go on reacting."}, {"member": "O2 and then H2", "note": "With shared crowding, 175 K. The precursor's own deposition leaves 275 K of rev-vdW-DF2's window if its carbon can also become graphite with no barrier. At 275 °C rev-vdW-DF2 favours solid C after Ru(CH2CHCHCH2)(PhEt), by 0.58 eV an atom; and RuO2 after O2, by 0.70 eV an atom. The model keeps such atoms on top, for another dose to remove, so a real film may be less pure, or that solid. As the precursor lands, a ligand already lets go of much of its hold on the metal, so its binding includes that, and its first barriers aren't those of the whole molecule. Whether a search finds such a form is partly chance, and can make similar precursors' binding differ by over 2 eV. The precursor's carbon has no sink in the model's main runs, so any that stays shuts the face, and limits the growth by assumption. A lack of deposition by the precursor alone, or a window's upper end, is therefore no sign that it's stable. In the other limit, if its carbon can also become graphite with no barrier, which may be too easy, the precursor alone first goes on depositing at 400 °C in rev-vdW-DF2. Only bare C atoms and chains become graphite, so any other fragments can jam the face, and delay that by over 100 K. RuO3 leaves as fast as its vapour pressure in the model allows at 625 to 650 °C in r²SCAN+rVV10. That rate is an upper bound, and the pressure can be several powers of ten off, so any etching, onset or end of growth there is unsure. At 50 to 75 °C in rev-vdW-DF2; 75 and 125 to 175 °C in RPBE the cycles don't settle, but swing, and their mean is given. Such swings need the model's uniform layer, and may not be real. Near or below the simulated amounts of O*, DFT's layers rebuild the face or react, so their saturation is unsure, and a real face may go on reacting.", "rev-vdW-DF2": 300.0, "r²SCAN+rVV10": 300.0, "optB88-vdW": 375.0}, {"member": "O3", "note": "With shared crowding, 0 K. The precursor's own deposition leaves 200 K of rev-vdW-DF2's window if its carbon can also become graphite with no barrier. At 300 °C rev-vdW-DF2 favours solid C after Ru(CH2CHCHCH2)(PhEt), by 0.68 eV an atom; and RuO2 after O3, by 0.71 eV an atom. The model keeps such atoms on top, for another dose to remove, so a real film may be less pure, or that solid. As the precursor lands, a ligand already lets go of much of its hold on the metal, so its binding includes that, and its first barriers aren't those of the whole molecule. Whether a search finds such a form is partly chance, and can make similar precursors' binding differ by over 2 eV. The precursor's carbon has no sink in the model's main runs, so any that stays shuts the face, and limits the growth by assumption. A lack of deposition by the precursor alone, or a window's upper end, is therefore no sign that it's stable. In the other limit, if its carbon can also become graphite with no barrier, which may be too easy, the precursor alone first goes on depositing at 400 °C in rev-vdW-DF2. Only bare C atoms and chains become graphite, so any other fragments can jam the face, and delay that by over 100 K. RuO3 leaves as fast as its vapour pressure in the model allows at 650 °C in r²SCAN+rVV10. That rate is an upper bound, and the pressure can be several powers of ten off, so any etching, onset or end of growth there is unsure. Near or below the simulated amounts of O*, DFT's layers rebuild the face or react, so their saturation is unsure, and a real face may go on reacting."}, {"member": "O3 and then H2", "note": "With shared crowding, 175 K. The precursor's own deposition leaves 275 K of rev-vdW-DF2's window if its carbon can also become graphite with no barrier. At 275 °C rev-vdW-DF2 favours solid C after Ru(CH2CHCHCH2)(PhEt), by 0.58 eV an atom; and RuO2 after O3, by 0.73 eV an atom. The model keeps such atoms on top, for another dose to remove, so a real film may be less pure, or that solid. As the precursor lands, a ligand already lets go of much of its hold on the metal, so its binding includes that, and its first barriers aren't those of the whole molecule. Whether a search finds such a form is partly chance, and can make similar precursors' binding differ by over 2 eV. The precursor's carbon has no sink in the model's main runs, so any that stays shuts the face, and limits the growth by assumption. A lack of deposition by the precursor alone, or a window's upper end, is therefore no sign that it's stable. In the other limit, if its carbon can also become graphite with no barrier, which may be too easy, the precursor alone first goes on depositing at 400 °C in rev-vdW-DF2. Only bare C atoms and chains become graphite, so any other fragments can jam the face, and delay that by over 100 K. RuO3 leaves as fast as its vapour pressure in the model allows at 650 °C in r²SCAN+rVV10. That rate is an upper bound, and the pressure can be several powers of ten off, so any etching, onset or end of growth there is unsure. At 50 to 75 °C in rev-vdW-DF2; 75 and 125 to 175 °C in RPBE the cycles don't settle, but swing, and their mean is given. Such swings need the model's uniform layer, and may not be real. Near or below the simulated amounts of O*, DFT's layers rebuild the face or react, so their saturation is unsure, and a real face may go on reacting.", "rev-vdW-DF2": 300.0, "r²SCAN+rVV10": 300.0, "optB88-vdW": 375.0}]}]}